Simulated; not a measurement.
{"formula": "Mg5I2O12", "space_group": "P1", "property": "band gap", "method": {"name": "HSE06, without phonons or spin–orbit coupling, but for the values that name the coupling", "program": "dft", "known_error": "In our tests on crystals other than halides to which it gave 4 to 6 eV, HSE06 missed 14 measured band gaps by 0.4 eV on average, nearly always too narrow, and 28 edges of absorption by as much, either way."}, "notes": ["The change that spin–orbit coupling makes to the gap is from HSE06 made self-consistent with it.", "Coordinates of k are in the reciprocal axes of the conventional cell."], "structure": {"cell": {"a": 5.104, "b": 5.281, "c": 7.581, "alpha": 90.16, "beta": 89.24, "gamma": 89.84}, "sites": [["Mg", "1a", 0, 0, 0], ["Mg", "1a", 0.005, 0.4451, 0.7536], ["Mg", "1a", 0.4949, 0.3875, 0.5045], ["Mg", "1a", 0.5153, 0.9441, 0.2896], ["Mg", "1a", 0.5297, 0.4927, 0.0312], ["I", "1a", 0.0169, 0.4519, 0.2823], ["I", "1a", 0.5034, 0.9299, 0.7758], ["O", "1a", 0.1409, 0.3731, 0.05], ["O", "1a", 0.1956, 0.1076, 0.7527], ["O", "1a", 0.2003, 0.1747, 0.3637], ["O", "1a", 0.3244, 0.6282, 0.3279], ["O", "1a", 0.36, 0.6147, 0.7105], ["O", "1a", 0.38, 0.8621, 0.0124], ["O", "1a", 0.6119, 0.0166, 0.552], ["O", "1a", 0.6913, 0.215, 0.8646], ["O", "1a", 0.7124, 0.2656, 0.223], ["O", "1a", 0.7978, 0.7399, 0.8462], ["O", "1a", 0.8435, 0.7387, 0.1942], ["O", "1a", 0.8698, 0.5048, 0.5053]], "relaxed_in": "r²SCAN", "starting_structure": "a guess, made by putting other elements into another crystal's structure, and relaxing or resizing it with learned potentials"}, "values": {"band_gap_eV": 4.49, "gap_type": "direct", "valence_top_at": "Γ", "conduction_bottom_at": "Γ", "least_direct_gap_eV": 4.49, "band_gap_with_spin_orbit_eV": 4.49, "least_direct_gap_with_spin_orbit_eV": 4.49}, "ground_state": {"method": "r²SCAN", "program": "dft", "energy_above_hull_meV_per_atom": 0, "band_gap_eV": 3.31, "band_gap_with_spin_orbit_eV": 3.31, "magnetic_order": "none"}, "notes_on_the_results": {"notes": ["The valence bands are as high at the zone-boundary point k = (0.5, 0, 0.5), to within 0.01 eV."]}, "run_times": {"this_property": ["HSE06 single point with band energies (19 atoms, 24 k-points, bands at 5 k-points): 44 s on 16 vCPUs (Intel Xeon).", "HSE06 single point (19 atoms, 24 k-points): 29 s on 16 vCPUs (Intel Xeon).", "HSE06+SOC single point (19 atoms, 24 k-points): 2.4 min on 16 vCPUs (Intel Xeon).", "Together these used 58 vCPU-minutes."]}}